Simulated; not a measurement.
{"series": "Adsorption of AsH3 on H-ended Si", "what_changes": "the face", "about": "These values are gathered from the members' own records, and the series may have further members that aren't given here. A pair of members is compared in the methods that have both. The methods disagree on it if two put it in opposite orders, each by more than any stated margin, and it's otherwise too close to tell if one is within that margin. Signs are counted likewise. A percentage is null where the mean size is within the margin. Agreement between methods doesn't show that they're right.", "quantities": [{"quantity": "adsorption energy, in eV", "methods_and_checks": ["Plane-wave PAW DFT, with one adsorbate in a periodic slab's cell. A learned potential proposed the poses, r²SCAN+rVV10 relaxed the best, and the other functionals took its lowest structure, which they relaxed again on metals and left as it was elsewhere, so another form may be lower in them. Each value is for the lowest structure found in which the adsorbate stays whole, counted from the clean slab and the free adsorbate, and is negative for binding. A member that reacted in every start, or in effect in its lowest structure, is missing. Reactions weren't searched for and no barrier was calculated, so a member with no remark on a lower product may be only metastable too. Members can also differ in their cell, as each one's coverage shows, and unlike surfaces in their slab's thickness and in how fully they're ended."], "members": [{"member": "Si(100)-(2×1), with one H on each dimer atom", "note": "0.8 per nm²; no bond to the surface; its class is unchecked against measurements", "r²SCAN+rVV10": -0.18, "rev-vdW-DF2": -0.19, "RPBE-D3": -0.2, "HSE06-D3": -0.3, "ωB97M-V": -0.24}, {"member": "Si(110), with one H on each top Si atom", "note": "0.8 per nm²; no bond to the surface; its class is unchecked against measurements", "r²SCAN+rVV10": -0.14, "rev-vdW-DF2": -0.15, "RPBE-D3": -0.16, "HSE06-D3": -0.22, "ωB97M-V": -0.17}, {"member": "Si(111), with one H on each top Si atom", "note": "0.9 per nm²; no bond to the surface; its class is unchecked against measurements", "r²SCAN+rVV10": -0.13, "rev-vdW-DF2": -0.14, "RPBE-D3": -0.15, "HSE06-D3": -0.22, "ωB97M-V": -0.17}], "agreement": {"margin": 0.05, "all methods": {"on_each_member's_sign": {"agree": 3, "disagree": 0}, "on_each_pair's_order": {"agree": 0, "disagree": 0, "too_close_to_tell": 3}}, "rev-vdW-DF2 against r²SCAN+rVV10": {"on_each_member's_sign": {"agree": 3, "disagree": 0}, "on_each_pair's_order": {"agree": 0, "disagree": 0, "too_close_to_tell": 3}, "mean_difference": -0.01, "mean_absolute_difference_as_percent_of_the_mean_size": 6.7, "mean_absolute_difference_in_changes_between_members_as_percent_of_their_mean_size": null}, "RPBE-D3 against r²SCAN+rVV10": {"on_each_member's_sign": {"agree": 3, "disagree": 0}, "on_each_pair's_order": {"agree": 0, "disagree": 0, "too_close_to_tell": 3}, "mean_difference": -0.02, "mean_absolute_difference_as_percent_of_the_mean_size": 13.3, "mean_absolute_difference_in_changes_between_members_as_percent_of_their_mean_size": null}, "HSE06-D3 against r²SCAN+rVV10": {"on_each_member's_sign": {"agree": 3, "disagree": 0}, "on_each_pair's_order": {"agree": 0, "disagree": 0, "too_close_to_tell": 3}, "mean_difference": -0.0967, "mean_absolute_difference_as_percent_of_the_mean_size": 64.4, "mean_absolute_difference_in_changes_between_members_as_percent_of_their_mean_size": null}, "ωB97M-V against r²SCAN+rVV10": {"on_each_member's_sign": {"agree": 3, "disagree": 0}, "on_each_pair's_order": {"agree": 0, "disagree": 0, "too_close_to_tell": 3}, "mean_difference": -0.0433, "mean_absolute_difference_as_percent_of_the_mean_size": 28.9, "mean_absolute_difference_in_changes_between_members_as_percent_of_their_mean_size": null}}}]}